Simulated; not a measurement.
{"formula": "Ac2Mn2O3Se2", "space_group": "I4/mmm", "property": "Bader charges", "method": {"name": "r²SCAN, with Bader's analysis of the density", "program": "our DFT code", "known_error": "In our tests on over 100 crystals, our DFT code's and VASP's mean charges of an element differed by 0.01 e in the median, and by about 0.3 e at most, in perchlorates, where our DFT code's match a calculation with all the electrons."}, "notes": ["A Bader charge is not an oxidation state: in a salt it's usually smaller, and in an alloy it also counts how the atoms share the space.", "Our own script averages the atoms' charges, and gives any maximum of the density on a bond between two like atoms of a non-metal or metalloid to those atoms.", "The values leave out spin–orbit coupling.", "The remaining notes are on the crystal's structure and ground state.", "r²SCAN can choose the wrong magnetic order, or give one to a crystal that really has none."], "caution": "The crystal's structure or ground state is in some doubt; see the notes after the results.", "structure": {"cell": {"a": 4.189, "c": 19.554}, "sites": [["Mn", "4c", 0, 0.5, 0], ["Ac", "4e", 0, 0, 0.1837], ["O", "2a", 0, 0, 0], ["O", "4d", 0, 0.5, 0.25], ["Se", "4e", 0, 0, 0.4047]], "relaxed_in": "r²SCAN", "starting_structure": "a guess, made by putting other elements into another crystal's structure, and relaxing or resizing it with learned potentials"}, "values": {"mean_charges_e": {"Mn": 1.27, "Ac": 2.18, "O": -1.43, "Se": -1.31}, "mean_basin_volumes_Å3": {"Mn": 11.3, "Ac": 22.6, "O": 14.0, "Se": 30.7}}, "ground_state": {"method": "r²SCAN", "program": "our DFT code", "energy_above_hull_meV_per_atom": 0, "magnetic_order": "antiferromagnetic"}, "notes_on_the_results": {"notes": ["The remaining notes are on the crystal's structure and ground state.", "Without a U, the gap in r²SCAN of a compound with moments on an open d shell can be several times too narrow."]}, "run_times": {"this_property": ["Our DFT code, r²SCAN single point with Bader charges (18 atoms, 128 k-points, spin-polarised): 25 s on 16 vCPUs (Intel Xeon)."]}}